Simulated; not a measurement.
{"series": "Adsorption of single atoms on hydroxylated anatase TiO₂(001), with 4.7 terminal OH per nm²", "what_changes": "the element", "about": "These values are gathered from the members' own records, and the series may have further members that aren't given here. A pair of members is compared in the methods that have both. The methods disagree on it if two put it in opposite orders, each by more than any stated margin, and it's otherwise too close to tell if one is within that margin. Signs are counted likewise. A percentage is null where the mean size is within the margin. Agreement between methods doesn't show that they're right.", "quantities": [{"quantity": "adsorption energy, in eV", "methods_and_checks": ["Plane-wave PAW DFT, with one adsorbate in a periodic slab's cell. A learned potential proposed the poses, r²SCAN+rVV10 relaxed the best, and the other functionals took its lowest structure, which they relaxed again on metals and left as it was elsewhere, so another form may be lower in them. Each value is for the lowest structure found in which the adsorbate stays whole, counted from the clean slab and the free adsorbate, and is negative for binding. A member that reacted in every start, or in effect in its lowest structure, is missing. Reactions weren't searched for and no barrier was calculated, so a member with no remark on a lower product may be only metastable too. Members can also differ in their cell, as each one's coverage shows, and unlike surfaces in their slab's thickness and in how fully they're ended."], "members": [{"member": "H", "note": "0.8 per nm²; H bonded to the surface's O at 0.98 Å; this state may have a partly filled band, so its energy may depend more than usual on the coverage; its class is unchecked against measurements; its own record has a doubt", "r²SCAN+rVV10": -2.44, "rev-vdW-DF2": -2.53, "RPBE-D3": -2.36, "HSE06-D3": -2.2}, {"member": "N", "note": "0.8 per nm²; N bonded to the surface's Ti at 1.95 Å, with 1 Ti–O bond of the slab opened, reaching below the outermost atoms; the search also met a lower product of a reaction, at -2.01 eV in r²SCAN+rVV10; its class is unchecked against measurements", "r²SCAN+rVV10": -1.39, "rev-vdW-DF2": -1.8, "RPBE-D3": -1.59, "HSE06-D3": -1.38, "ωB97M-V": -1.12}, {"member": "O", "note": "0.8 per nm²; O bonded to the surface's Ti at 2.04 Å, with 1 Ti–O bond of the slab opened, reaching below the outermost atoms; its class is unchecked against measurements", "r²SCAN+rVV10": -2.06, "rev-vdW-DF2": -2.36, "RPBE-D3": -1.86, "HSE06-D3": -1.7, "ωB97M-V": -1.82}, {"member": "F", "note": "0.8 per nm²; F bonded to the surface's Ti at 1.91 Å, reaching below the outermost atoms; its class is unchecked against measurements", "r²SCAN+rVV10": -2.03, "rev-vdW-DF2": -2.06, "RPBE-D3": -1.74, "HSE06-D3": -1.52, "ωB97M-V": -1.74}, {"member": "S", "note": "0.8 per nm²; S bonded to the surface's Ti at 2.32 Å; its class is unchecked against measurements", "r²SCAN+rVV10": -1.54, "rev-vdW-DF2": -1.66, "RPBE-D3": -1.38, "HSE06-D3": -1.6, "ωB97M-V": -1.42}, {"member": "Cl", "note": "0.8 per nm²; Cl partly bonded to the surface's O at 2.36 Å, hydrogen-bonded; its class is unchecked against measurements", "r²SCAN+rVV10": -0.67, "rev-vdW-DF2": -0.72, "RPBE-D3": -0.6, "HSE06-D3": -0.56, "ωB97M-V": -0.33}, {"member": "Br", "note": "0.8 per nm²; Br partly bonded to the surface's O at 2.50 Å, hydrogen-bonded; its class is unchecked against measurements", "r²SCAN+rVV10": -0.57, "rev-vdW-DF2": -0.58, "RPBE-D3": -0.5, "HSE06-D3": -0.51, "ωB97M-V": -0.3}], "agreement": {"margin": 0.05, "all methods": {"on_each_member's_sign": {"agree": 7, "disagree": 0}, "on_each_pair's_order": {"agree": 17, "disagree": 2, "too_close_to_tell": 2}}, "rev-vdW-DF2 against r²SCAN+rVV10": {"on_each_member's_sign": {"agree": 7, "disagree": 0}, "on_each_pair's_order": {"agree": 19, "disagree": 1, "too_close_to_tell": 1}, "mean_difference": -0.144, "mean_absolute_difference_as_percent_of_the_mean_size": 9.4, "mean_absolute_difference_in_changes_between_members_as_percent_of_their_mean_size": 20.0}, "RPBE-D3 against r²SCAN+rVV10": {"on_each_member's_sign": {"agree": 7, "disagree": 0}, "on_each_pair's_order": {"agree": 19, "disagree": 1, "too_close_to_tell": 1}, "mean_difference": 0.0957, "mean_absolute_difference_as_percent_of_the_mean_size": 10.0, "mean_absolute_difference_in_changes_between_members_as_percent_of_their_mean_size": 20.2}, "HSE06-D3 against r²SCAN+rVV10": {"on_each_member's_sign": {"agree": 7, "disagree": 0}, "on_each_pair's_order": {"agree": 18, "disagree": 1, "too_close_to_tell": 2}, "mean_difference": 0.176, "mean_absolute_difference_as_percent_of_the_mean_size": 12.6, "mean_absolute_difference_in_changes_between_members_as_percent_of_their_mean_size": 28.7}, "ωB97M-V against r²SCAN+rVV10": {"on_each_member's_sign": {"agree": 6, "disagree": 0}, "on_each_pair's_order": {"agree": 13, "disagree": 0, "too_close_to_tell": 2}, "mean_difference": 0.255, "mean_absolute_difference_as_percent_of_the_mean_size": 18.5, "mean_absolute_difference_in_changes_between_members_as_percent_of_their_mean_size": 10.7}}}]}